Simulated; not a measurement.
{"series": "Reactions with CH3OH in the gas: protolysis, by its H–CH3O, at a precursor's N(CH3)2", "what_changes": "the precursor, which may be a fragment of one or the product of its earlier exchanges, and may never have been made", "about": "These values are gathered from the members' own records, and the series may have further members that aren't given here. A pair of members is compared in the methods that have both. The methods disagree on it if two put it in opposite orders, each by more than any stated margin, and it's otherwise too close to tell if one is within that margin. Signs are counted likewise. A percentage is null where the mean size is within the margin. Agreement between methods doesn't show that they're right.", "quantities": [{"quantity": "the reaction's enthalpy at 298 K, in kJ/mol", "methods_and_checks": ["Single points in def2-TZVPD in PySCF, on ωB97X-D3(BJ) structures (or in a few cases ωB97X-V's) that the learned potential OrbMol-v2 proposed, with harmonic thermal terms. Each is one reaction of free molecules in the gas, which was listed by rule, and the pair may react faster in another way. Against measurements on small molecules, ωB97M-V missed three of our five marks. Its reaction enthalpies are off by 7 kJ/mol on average (8%) in 27 cases with no transition metal, which passed, and by 20 (24%) in 14 with one, which missed. Its 16 rates of abstraction are off threefold on average, which passed. Its 12 other rates are off twentyfold, and their changes between like cases by 106%, which missed. The worst are its only two of transition metals: Ti(NMe2)4 with NH3 is ten million times too slow, for no known reason, and Fe(CO)4 with H2, which changes spin, 20,000 times too fast. Its 20 activation energies are off by 7 kJ/mol (42%), which missed. In that order CCSD(T), which lacks that Ti case, is off by 6%, 16%, elevenfold, eightfold and 21%. Four more cases have no calculated rate. Nearly all the rates are of silanes and germanes, and none is of Mo, W, Ru, Rh or Ir, nor of an exchange between centres, a silylation, an addition to an oxo or a transfer of O."], "members": [{"member": "Al(N(CH3)2)3 + CH3OH → Al(N(CH3)2)2(CH3O) + HN(CH3)2", "ωB97M-V": -47.8, "PW6B95-D3(BJ)": -47.8, "PBE0-D3(BJ)": -45.5, "r²SCAN-D4": -49.2}, {"member": "Hf(N(CH3)2)3Cp + CH3OH → Hf(N(CH3)2)2(CH3O)Cp + HN(CH3)2 (Cp is cyclopentadienyl, C5H5)", "note": "Its own record has doubts.", "ωB97M-V": -71.3, "PW6B95-D3(BJ)": -70.3, "PBE0-D3(BJ)": -69.4, "r²SCAN-D4": -73.7}, {"member": "Hf(N(CH3)2)4 + CH3OH → Hf(N(CH3)2)3(CH3O) + HN(CH3)2", "note": "Its own record has doubts.", "ωB97M-V": -71.7, "PW6B95-D3(BJ)": -71.2, "PBE0-D3(BJ)": -67.7, "r²SCAN-D4": -73.2}, {"member": "Mo((CH3)3CN)2(N(CH3)2)2 + CH3OH → Mo((CH3)3CN)2(N(CH3)2)(CH3O) + HN(CH3)2", "ωB97M-V": -26.0, "PW6B95-D3(BJ)": -25.6, "PBE0-D3(BJ)": -22.7, "r²SCAN-D4": -29.9}, {"member": "Mo(N(CH3)2)4 + CH3OH → Mo(N(CH3)2)3(CH3O) + HN(CH3)2", "ωB97M-V": -17.4, "PW6B95-D3(BJ)": -16.5, "PBE0-D3(BJ)": -12.5, "r²SCAN-D4": -18.5}, {"member": "Nb((CH3)3CN)(N(CH3)2)3 + CH3OH → Nb((CH3)3CN)(N(CH3)2)2(CH3O) + HN(CH3)2", "note": "Its own record has doubts.", "ωB97M-V": -57.4, "PW6B95-D3(BJ)": -56.3, "PBE0-D3(BJ)": -54.7, "r²SCAN-D4": -59.0}, {"member": "Nb(N(CH3)2)5 + CH3OH → Nb(N(CH3)2)4(CH3O) + HN(CH3)2", "note": "Its own record has doubts.", "ωB97M-V": -56.7, "PW6B95-D3(BJ)": -49.9, "PBE0-D3(BJ)": -53.2, "r²SCAN-D4": -57.7}, {"member": "Sb(N(CH3)2)3 + CH3OH → Sb(N(CH3)2)2(CH3O) + HN(CH3)2", "ωB97M-V": -32.5, "PW6B95-D3(BJ)": -33.8, "PBE0-D3(BJ)": -28.9, "r²SCAN-D4": -35.4}, {"member": "Sc(N(CH3)2)3 + CH3OH → Sc(N(CH3)2)2(CH3O) + HN(CH3)2", "ωB97M-V": -81.7, "PW6B95-D3(BJ)": -81.8, "PBE0-D3(BJ)": -78.1, "r²SCAN-D4": -80.9}, {"member": "Si(CH3)3(N(CH3)2) + CH3OH → Si(CH3)3(OCH3) + HN(CH3)2", "ωB97M-V": -50.1, "PW6B95-D3(BJ)": -51.1, "PBE0-D3(BJ)": -47.1, "r²SCAN-D4": -52.9}, {"member": "SiH(N(CH3)2)3 + CH3OH → SiH(N(CH3)2)2(OCH3) + HN(CH3)2", "ωB97M-V": -46.8, "PW6B95-D3(BJ)": -49.7, "PBE0-D3(BJ)": -43.3, "r²SCAN-D4": -49.3}, {"member": "SiH3N(CH3)2 + CH3OH → SiH3OCH3 + HN(CH3)2", "ωB97M-V": -40.8, "PW6B95-D3(BJ)": -41.0, "PBE0-D3(BJ)": -37.2, "r²SCAN-D4": -42.5}, {"member": "Sn(N(CH3)2)4 + CH3OH → Sn(N(CH3)2)3(CH3O) + HN(CH3)2", "note": "Its own record has doubts.", "ωB97M-V": -25.7, "PW6B95-D3(BJ)": -26.1, "PBE0-D3(BJ)": -25.0, "r²SCAN-D4": -30.5}, {"member": "Ta((CH3)3CN)(N(CH3)2)3 + CH3OH → Ta((CH3)3CN)(N(CH3)2)2(CH3O) + HN(CH3)2", "note": "Its own record has doubts.", "ωB97M-V": -58.1, "PW6B95-D3(BJ)": -57.1, "PBE0-D3(BJ)": -55.5, "r²SCAN-D4": -60.1}, {"member": "Ta(N(CH3)2)5 + CH3OH → Ta(N(CH3)2)4(CH3O) + HN(CH3)2", "note": "Its own record has doubts.", "ωB97M-V": -62.7, "PW6B95-D3(BJ)": -56.8, "PBE0-D3(BJ)": -59.0, "r²SCAN-D4": -63.6}, {"member": "Ti(N(CH3)2)2Cl2 + CH3OH → Ti(N(CH3)2)(CH3O)Cl2 + HN(CH3)2", "note": "Its own record has doubts.", "ωB97M-V": -56.4, "PW6B95-D3(BJ)": -55.9, "PBE0-D3(BJ)": -53.5, "r²SCAN-D4": -57.4}, {"member": "Ti(N(CH3)2)3Cp + CH3OH → Ti(N(CH3)2)2(CH3O)Cp + HN(CH3)2 (Cp is cyclopentadienyl, C5H5)", "ωB97M-V": -68.4, "PW6B95-D3(BJ)": -67.3, "PBE0-D3(BJ)": -66.2, "r²SCAN-D4": -71.5}, {"member": "Ti(N(CH3)2)4 + CH3OH → Ti(N(CH3)2)3(CH3O) + HN(CH3)2", "note": "Its own record has doubts.", "ωB97M-V": -61.8, "PW6B95-D3(BJ)": -61.4, "PBE0-D3(BJ)": -59.3, "r²SCAN-D4": -64.4}, {"member": "V(N(CH3)2)4 + CH3OH → V(N(CH3)2)3(CH3O) + HN(CH3)2", "ωB97M-V": -39.1, "PW6B95-D3(BJ)": -38.5, "PBE0-D3(BJ)": -36.7, "r²SCAN-D4": -41.5}, {"member": "W((CH3)3CN)2(N(CH3)2)2 + CH3OH → W((CH3)3CN)2(N(CH3)2)(CH3O) + HN(CH3)2", "ωB97M-V": -25.9, "PW6B95-D3(BJ)": -26.0, "PBE0-D3(BJ)": -22.9, "r²SCAN-D4": -29.2}, {"member": "Zr(N(CH3)2)4 + CH3OH → Zr(N(CH3)2)3(CH3O) + HN(CH3)2", "note": "Its own record has doubts.", "ωB97M-V": -72.3, "PW6B95-D3(BJ)": -71.1, "PBE0-D3(BJ)": -67.5, "r²SCAN-D4": -71.9}], "agreement": {"margin": 4.0, "all methods": {"on_each_member's_sign": {"agree": 21, "disagree": 0}, "on_each_pair's_order": {"agree": 182, "disagree": 0, "too_close_to_tell": 28}}, "PW6B95-D3(BJ) against ωB97M-V": {"on_each_member's_sign": {"agree": 21, "disagree": 0}, "on_each_pair's_order": {"agree": 183, "disagree": 0, "too_close_to_tell": 27}, "mean_difference": 0.733, "mean_absolute_difference_as_percent_of_the_mean_size": 2.6, "mean_absolute_difference_in_changes_between_members_as_percent_of_their_mean_size": 9.5}, "PBE0-D3(BJ) against ωB97M-V": {"on_each_member's_sign": {"agree": 21, "disagree": 0}, "on_each_pair's_order": {"agree": 187, "disagree": 0, "too_close_to_tell": 23}, "mean_difference": 3.08, "mean_absolute_difference_as_percent_of_the_mean_size": 6.0, "mean_absolute_difference_in_changes_between_members_as_percent_of_their_mean_size": 5.1}, "r²SCAN-D4 against ωB97M-V": {"on_each_member's_sign": {"agree": 21, "disagree": 0}, "on_each_pair's_order": {"agree": 188, "disagree": 0, "too_close_to_tell": 22}, "mean_difference": -1.99, "mean_absolute_difference_as_percent_of_the_mean_size": 4.1, "mean_absolute_difference_in_changes_between_members_as_percent_of_their_mean_size": 7.1}}}, {"quantity": "the enthalpy of the fastest path's highest saddle over the free reactants at 298 K, in kJ/mol", "methods_and_checks": ["Single points in def2-TZVPD in PySCF, on ωB97X-D3(BJ) structures (or in a few cases ωB97X-V's) that the learned potential OrbMol-v2 proposed, with harmonic thermal terms. Each is one reaction of free molecules in the gas, which was listed by rule, and the pair may react faster in another way. Against measurements on small molecules, ωB97M-V missed three of our five marks. Its reaction enthalpies are off by 7 kJ/mol on average (8%) in 27 cases with no transition metal, which passed, and by 20 (24%) in 14 with one, which missed. Its 16 rates of abstraction are off threefold on average, which passed. Its 12 other rates are off twentyfold, and their changes between like cases by 106%, which missed. The worst are its only two of transition metals: Ti(NMe2)4 with NH3 is ten million times too slow, for no known reason, and Fe(CO)4 with H2, which changes spin, 20,000 times too fast. Its 20 activation energies are off by 7 kJ/mol (42%), which missed. In that order CCSD(T), which lacks that Ti case, is off by 6%, 16%, elevenfold, eightfold and 21%. Four more cases have no calculated rate. Nearly all the rates are of silanes and germanes, and none is of Mo, W, Ru, Rh or Ir, nor of an exchange between centres, a silylation, an addition to an oxo or a transfer of O."], "members": [{"member": "Hf(N(CH3)2)3Cp + CH3OH → Hf(N(CH3)2)2(CH3O)Cp + HN(CH3)2 (Cp is cyclopentadienyl, C5H5)", "note": "Its own record has doubts.", "ωB97M-V": -25.8, "PW6B95-D3(BJ)": -21.2, "PBE0-D3(BJ)": -21.9, "r²SCAN-D4": -27.7}, {"member": "Hf(N(CH3)2)4 + CH3OH → Hf(N(CH3)2)3(CH3O) + HN(CH3)2", "note": "Its own record has doubts.", "ωB97M-V": -42.3, "PW6B95-D3(BJ)": -36.8, "PBE0-D3(BJ)": -41.6, "r²SCAN-D4": -46.8}, {"member": "Mo((CH3)3CN)2(N(CH3)2)2 + CH3OH → Mo((CH3)3CN)2(N(CH3)2)(CH3O) + HN(CH3)2", "ωB97M-V": 0.2, "PW6B95-D3(BJ)": 5.8, "PBE0-D3(BJ)": 0.6, "r²SCAN-D4": -4.8}, {"member": "Mo(N(CH3)2)4 + CH3OH → Mo(N(CH3)2)3(CH3O) + HN(CH3)2", "ωB97M-V": 7.7, "PW6B95-D3(BJ)": 13.2, "PBE0-D3(BJ)": 10.6, "r²SCAN-D4": 3.0}, {"member": "Nb((CH3)3CN)(N(CH3)2)3 + CH3OH → Nb((CH3)3CN)(N(CH3)2)2(CH3O) + HN(CH3)2", "note": "Its own record has doubts.", "ωB97M-V": -25.3, "PW6B95-D3(BJ)": -19.2, "PBE0-D3(BJ)": -27.3, "r²SCAN-D4": -33.7}, {"member": "Nb(N(CH3)2)5 + CH3OH → Nb(N(CH3)2)4(CH3O) + HN(CH3)2", "note": "Its own record has doubts.", "ωB97M-V": -13.8, "PW6B95-D3(BJ)": -11.1, "PBE0-D3(BJ)": -8.4, "r²SCAN-D4": -18.9}, {"member": "Sb(N(CH3)2)3 + CH3OH → Sb(N(CH3)2)2(CH3O) + HN(CH3)2", "ωB97M-V": 12.5, "PW6B95-D3(BJ)": 14.2, "PBE0-D3(BJ)": 4.2, "r²SCAN-D4": -3.8}, {"member": "Si(CH3)3(N(CH3)2) + CH3OH → Si(CH3)3(OCH3) + HN(CH3)2", "ωB97M-V": 70.7, "PW6B95-D3(BJ)": 73.8, "PBE0-D3(BJ)": 67.4, "r²SCAN-D4": 62.0}, {"member": "SiH(N(CH3)2)3 + CH3OH → SiH(N(CH3)2)2(OCH3) + HN(CH3)2", "ωB97M-V": 60.0, "PW6B95-D3(BJ)": 60.9, "PBE0-D3(BJ)": 54.8, "r²SCAN-D4": 49.8}, {"member": "SiH3N(CH3)2 + CH3OH → SiH3OCH3 + HN(CH3)2", "ωB97M-V": 51.3, "PW6B95-D3(BJ)": 54.9, "PBE0-D3(BJ)": 43.9, "r²SCAN-D4": 38.7}, {"member": "Sn(N(CH3)2)4 + CH3OH → Sn(N(CH3)2)3(CH3O) + HN(CH3)2", "note": "Its own record has doubts.", "ωB97M-V": -9.3, "PW6B95-D3(BJ)": -5.6, "PBE0-D3(BJ)": -13.6, "r²SCAN-D4": -23.1}, {"member": "Ta((CH3)3CN)(N(CH3)2)3 + CH3OH → Ta((CH3)3CN)(N(CH3)2)2(CH3O) + HN(CH3)2", "note": "Its own record has doubts.", "ωB97M-V": -25.3, "PW6B95-D3(BJ)": -19.3, "PBE0-D3(BJ)": -26.7, "r²SCAN-D4": -33.4}, {"member": "Ta(N(CH3)2)5 + CH3OH → Ta(N(CH3)2)4(CH3O) + HN(CH3)2", "note": "Its own record has doubts.", "ωB97M-V": -23.3, "PW6B95-D3(BJ)": -20.6, "PBE0-D3(BJ)": -17.2, "r²SCAN-D4": -26.6}, {"member": "Ti(N(CH3)2)2Cl2 + CH3OH → Ti(N(CH3)2)(CH3O)Cl2 + HN(CH3)2", "note": "Its own record has doubts.", "ωB97M-V": -6.6, "PW6B95-D3(BJ)": -2.8, "PBE0-D3(BJ)": -9.0, "r²SCAN-D4": -14.6}, {"member": "Ti(N(CH3)2)3Cp + CH3OH → Ti(N(CH3)2)2(CH3O)Cp + HN(CH3)2 (Cp is cyclopentadienyl, C5H5)", "ωB97M-V": 14.7, "PW6B95-D3(BJ)": 14.0, "PBE0-D3(BJ)": 14.9, "r²SCAN-D4": 6.4}, {"member": "Ti(N(CH3)2)4 + CH3OH → Ti(N(CH3)2)3(CH3O) + HN(CH3)2", "note": "Its own record has doubts.", "ωB97M-V": -7.1, "PW6B95-D3(BJ)": -4.9, "PBE0-D3(BJ)": -9.6, "r²SCAN-D4": -16.5}, {"member": "V(N(CH3)2)4 + CH3OH → V(N(CH3)2)3(CH3O) + HN(CH3)2", "ωB97M-V": 10.8, "PW6B95-D3(BJ)": 13.6, "PBE0-D3(BJ)": 11.4, "r²SCAN-D4": 1.5}, {"member": "W((CH3)3CN)2(N(CH3)2)2 + CH3OH → W((CH3)3CN)2(N(CH3)2)(CH3O) + HN(CH3)2", "ωB97M-V": 1.8, "PW6B95-D3(BJ)": 6.5, "PBE0-D3(BJ)": 1.8, "r²SCAN-D4": -4.2}, {"member": "Zr(N(CH3)2)4 + CH3OH → Zr(N(CH3)2)3(CH3O) + HN(CH3)2", "note": "Its own record has doubts.", "ωB97M-V": -40.7, "PW6B95-D3(BJ)": -35.1, "PBE0-D3(BJ)": -41.0, "r²SCAN-D4": -44.2}], "agreement": {"margin": 4.0, "all methods": {"on_each_member's_sign": {"agree": 13, "disagree": 2, "too_close_to_tell": 4}, "on_each_pair's_order": {"agree": 148, "disagree": 2, "too_close_to_tell": 21}}, "PW6B95-D3(BJ) against ωB97M-V": {"on_each_member's_sign": {"agree": 16, "disagree": 0, "too_close_to_tell": 3}, "on_each_pair's_order": {"agree": 154, "disagree": 0, "too_close_to_tell": 17}, "mean_difference": 3.69, "mean_absolute_difference_as_percent_of_the_mean_size": 15.9, "mean_absolute_difference_in_changes_between_members_as_percent_of_their_mean_size": 6.1}, "PBE0-D3(BJ) against ωB97M-V": {"on_each_member's_sign": {"agree": 17, "disagree": 0, "too_close_to_tell": 2}, "on_each_pair's_order": {"agree": 149, "disagree": 2, "too_close_to_tell": 20}, "mean_difference": -0.889, "mean_absolute_difference_as_percent_of_the_mean_size": 12.8, "mean_absolute_difference_in_changes_between_members_as_percent_of_their_mean_size": 12.8}, "r²SCAN-D4 against ωB97M-V": {"on_each_member's_sign": {"agree": 14, "disagree": 0, "too_close_to_tell": 5}, "on_each_pair's_order": {"agree": 149, "disagree": 2, "too_close_to_tell": 20}, "mean_difference": -7.74, "mean_absolute_difference_as_percent_of_the_mean_size": 32.7, "mean_absolute_difference_in_changes_between_members_as_percent_of_their_mean_size": 12.2}}}]}